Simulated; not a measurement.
{"series": "The cleavage of anatase TiO2", "what_changes": "the plane", "about": "These values are gathered from the members' own records, and the series may have further members that aren't given here. A pair of members is compared in the methods that have both. The methods disagree on it if two put it in opposite orders, each by more than any stated margin, and it's otherwise too close to tell if one is within that margin. Signs are counted likewise. A percentage is null where the mean size is within the margin. Agreement between methods doesn't show that they're right.", "quantities": [{"quantity": "the lowest relaxed work of separation, in J/m²", "methods_and_checks": ["The work of separation is the energy to part the crystal at a cut, per unit area, and so is the sum of the two new faces' energies. The rigid one moves the two sides apart with no atom relaxed, and the traction is its slope with the opening. r²SCAN relaxed a member in VASP 6.6.1 (a patched build), and any other functional is a single point on its structures, strained to its own lattice but for HSE06 and r²SCAN+rVV10. On the cases calculated so far, the main method missed its check against published measurements, most of them taken from abstracts or at second hand: Griffith's toughness was off by 31% (0.18 MPa√m) at the median of 37 measured planes of brittle crystals, and too low in 25, and the order was right in 92% of the pairs whose measurements differ by over 30%. The plane of lowest toughness was one that is seen to cleave most readily in 36 of 47 crystals."], "members": [{"member": "(0 0 1)", "r2SCAN": 2.35, "PBEsol": 2.18, "r2SCAN+rVV10": 2.71, "HSE06": 2.18}, {"member": "(1 0 1)", "note": "The clean slab's relaxation reaches its held middle, whose bonds changed by up to 2.3% and whose forces reach 0.7 eV/Å. So a thicker slab may give a lower work.", "r2SCAN": 1.393, "PBEsol": 1.223, "r2SCAN+rVV10": 1.749, "HSE06": 1.237}, {"member": "(1 1 0)", "note": "The clean slab's relaxation reaches its held middle, whose bonds changed by up to 2.4% and whose forces reach 0.7 eV/Å. So a thicker slab may give a lower work. Even in the plane's own cell, the clean faces are a reconstruction that the search found, and which may need heat to form. Relaxed as they were cut, their work without spin is 0.30 J/m², or 13%, higher.", "r2SCAN": 2.42, "PBEsol": 2.22, "r2SCAN+rVV10": 2.73, "HSE06": 2.34}], "agreement": {"margin": 0.03, "all methods": {"on_each_member's_sign": {"agree": 3, "disagree": 0}, "on_each_pair's_order": {"agree": 2, "disagree": 0, "too_close_to_tell": 1}}, "PBEsol against r2SCAN": {"on_each_member's_sign": {"agree": 3, "disagree": 0}, "on_each_pair's_order": {"agree": 3, "disagree": 0}, "mean_difference": -0.18, "mean_absolute_difference_as_percent_of_the_mean_size": 8.8, "mean_absolute_difference_in_changes_between_members_as_percent_of_their_mean_size": 2.9}, "r2SCAN+rVV10 against r2SCAN": {"on_each_member's_sign": {"agree": 3, "disagree": 0}, "on_each_pair's_order": {"agree": 2, "disagree": 0, "too_close_to_tell": 1}, "mean_difference": 0.342, "mean_absolute_difference_as_percent_of_the_mean_size": 16.6, "mean_absolute_difference_in_changes_between_members_as_percent_of_their_mean_size": 4.9}, "HSE06 against r2SCAN": {"on_each_member's_sign": {"agree": 3, "disagree": 0}, "on_each_pair's_order": {"agree": 3, "disagree": 0}, "mean_difference": -0.135, "mean_absolute_difference_as_percent_of_the_mean_size": 6.6, "mean_absolute_difference_in_changes_between_members_as_percent_of_their_mean_size": 8.8}}}, {"quantity": "the rigid work of separation, in J/m²", "methods_and_checks": ["The work of separation is the energy to part the crystal at a cut, per unit area, and so is the sum of the two new faces' energies. The rigid one moves the two sides apart with no atom relaxed, and the traction is its slope with the opening. r²SCAN relaxed a member in VASP 6.6.1 (a patched build), and any other functional is a single point on its structures, strained to its own lattice but for HSE06 and r²SCAN+rVV10. On the cases calculated so far, the main method missed its check against published measurements, most of them taken from abstracts or at second hand: Griffith's toughness was off by 31% (0.18 MPa√m) at the median of 37 measured planes of brittle crystals, and too low in 25, and the order was right in 92% of the pairs whose measurements differ by over 30%. The plane of lowest toughness was one that is seen to cleave most readily in 36 of 47 crystals."], "members": [{"member": "(0 0 1)", "r2SCAN": 2.69, "PBEsol": 2.49, "r2SCAN+rVV10": 3.04}, {"member": "(1 0 1)", "note": "The clean slab's relaxation reaches its held middle, whose bonds changed by up to 2.3% and whose forces reach 0.7 eV/Å. So a thicker slab may give a lower work.", "r2SCAN": 2.82, "PBEsol": 2.59, "r2SCAN+rVV10": 3.17}, {"member": "(1 1 0)", "note": "The clean slab's relaxation reaches its held middle, whose bonds changed by up to 2.4% and whose forces reach 0.7 eV/Å. So a thicker slab may give a lower work. Even in the plane's own cell, the clean faces are a reconstruction that the search found, and which may need heat to form. Relaxed as they were cut, their work without spin is 0.30 J/m², or 13%, higher.", "r2SCAN": 4.81, "PBEsol": 4.46, "r2SCAN+rVV10": 5.17}], "agreement": {"margin": 0.03, "all methods": {"on_each_member's_sign": {"agree": 3, "disagree": 0}, "on_each_pair's_order": {"agree": 3, "disagree": 0}}, "PBEsol against r2SCAN": {"on_each_member's_sign": {"agree": 3, "disagree": 0}, "on_each_pair's_order": {"agree": 3, "disagree": 0}, "mean_difference": -0.26, "mean_absolute_difference_as_percent_of_the_mean_size": 7.6, "mean_absolute_difference_in_changes_between_members_as_percent_of_their_mean_size": 7.1}, "r2SCAN+rVV10 against r2SCAN": {"on_each_member's_sign": {"agree": 3, "disagree": 0}, "on_each_pair's_order": {"agree": 3, "disagree": 0}, "mean_difference": 0.353, "mean_absolute_difference_as_percent_of_the_mean_size": 10.3, "mean_absolute_difference_in_changes_between_members_as_percent_of_their_mean_size": 0.5}}}, {"quantity": "the peak of the rigid traction, in GPa", "methods_and_checks": ["The work of separation is the energy to part the crystal at a cut, per unit area, and so is the sum of the two new faces' energies. The rigid one moves the two sides apart with no atom relaxed, and the traction is its slope with the opening. r²SCAN relaxed a member in VASP 6.6.1 (a patched build), and any other functional is a single point on its structures, strained to its own lattice but for HSE06 and r²SCAN+rVV10. On the cases calculated so far, the main method missed its check against published measurements, most of them taken from abstracts or at second hand: Griffith's toughness was off by 31% (0.18 MPa√m) at the median of 37 measured planes of brittle crystals, and too low in 25, and the order was right in 92% of the pairs whose measurements differ by over 30%. The plane of lowest toughness was one that is seen to cleave most readily in 36 of 47 crystals."], "members": [{"member": "(0 0 1)", "r2SCAN": 25.0, "PBEsol": 24.2, "r2SCAN+rVV10": 26.3}, {"member": "(1 0 1)", "note": "The clean slab's relaxation reaches its held middle, whose bonds changed by up to 2.3% and whose forces reach 0.7 eV/Å. So a thicker slab may give a lower work.", "r2SCAN": 24.9, "PBEsol": 24.0, "r2SCAN+rVV10": 26.2}, {"member": "(1 1 0)", "note": "The clean slab's relaxation reaches its held middle, whose bonds changed by up to 2.4% and whose forces reach 0.7 eV/Å. So a thicker slab may give a lower work. Even in the plane's own cell, the clean faces are a reconstruction that the search found, and which may need heat to form. Relaxed as they were cut, their work without spin is 0.30 J/m², or 13%, higher.", "r2SCAN": 33.5, "PBEsol": 32.0, "r2SCAN+rVV10": 34.8}], "agreement": {"margin": 0.3, "all methods": {"on_each_member's_sign": {"agree": 3, "disagree": 0}, "on_each_pair's_order": {"agree": 2, "disagree": 0, "too_close_to_tell": 1}}, "PBEsol against r2SCAN": {"on_each_member's_sign": {"agree": 3, "disagree": 0}, "on_each_pair's_order": {"agree": 2, "disagree": 0, "too_close_to_tell": 1}, "mean_difference": -1.07, "mean_absolute_difference_as_percent_of_the_mean_size": 3.8, "mean_absolute_difference_in_changes_between_members_as_percent_of_their_mean_size": 8.1}, "r2SCAN+rVV10 against r2SCAN": {"on_each_member's_sign": {"agree": 3, "disagree": 0}, "on_each_pair's_order": {"agree": 2, "disagree": 0, "too_close_to_tell": 1}, "mean_difference": 1.3, "mean_absolute_difference_as_percent_of_the_mean_size": 4.7, "mean_absolute_difference_in_changes_between_members_as_percent_of_their_mean_size": 0.0}}}, {"quantity": "Griffith's toughness at its least, in MPa√m", "methods_and_checks": ["The work of separation is the energy to part the crystal at a cut, per unit area, and so is the sum of the two new faces' energies. The rigid one moves the two sides apart with no atom relaxed, and the traction is its slope with the opening. r²SCAN relaxed a member in VASP 6.6.1 (a patched build), and any other functional is a single point on its structures, strained to its own lattice but for HSE06 and r²SCAN+rVV10. On the cases calculated so far, the main method missed its check against published measurements, most of them taken from abstracts or at second hand: Griffith's toughness was off by 31% (0.18 MPa√m) at the median of 37 measured planes of brittle crystals, and too low in 25, and the order was right in 92% of the pairs whose measurements differ by over 30%. The plane of lowest toughness was one that is seen to cleave most readily in 36 of 47 crystals."], "members": [{"member": "(0 0 1)", "r2SCAN": 0.6}, {"member": "(1 0 1)", "note": "The clean slab's relaxation reaches its held middle, whose bonds changed by up to 2.3% and whose forces reach 0.7 eV/Å. So a thicker slab may give a lower work.", "r2SCAN": 0.52}, {"member": "(1 1 0)", "note": "The clean slab's relaxation reaches its held middle, whose bonds changed by up to 2.4% and whose forces reach 0.7 eV/Å. So a thicker slab may give a lower work. Even in the plane's own cell, the clean faces are a reconstruction that the search found, and which may need heat to form. Relaxed as they were cut, their work without spin is 0.30 J/m², or 13%, higher.", "r2SCAN": 0.67}]}]}